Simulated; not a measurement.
{"reaction": "TaI5 + H → TaI4 + HI", "what": "Abstraction in the gas: H takes I from Ta.", "about": "One reaction of two uncharged molecules in the gas. The first is a precursor for atomic layer or chemical vapour deposition, a fragment of one or the product of its earlier exchanges, and the other a co-reactant, etchant, by-product or radical that it may meet. Such reactions run where doses overlap, and are only analogues of those on a surface. The reaction was listed by rule, so the same pair may react faster in another way, and its molecules may never have been made. Each is taken as a monomer, though some, such as BH3 and many of Al's, dimerise. Formulas show which atoms are joined, and no multiple bonds.", "method": {"program": "PySCF 2.15.1, in Gaussian basis sets with density fitting. Elements beyond Kr have scalar-relativistic core potentials, and lighter ones no relativity.", "search": "The learned potential OrbMol-v2 searched each molecule's shapes, conformers and spins. It sought the path from random guesses with the bonds half made, and by drawing the free molecules together, and followed each saddle down on both sides. Isomers of one complex are taken to interconvert freely.", "structures": "The lowest few forms of each molecule and the lowest path's saddles were relaxed in ωB97X-D3(BJ), in def2-TZVP with def2-SVP on C and H. So were that path's intermediates, and the reactants' complex and the deepest one where the potential binds them by over 34 kJ/mol, in one whole spin. That functional also gave the harmonic vibrations (by finite differences), the dipoles, the Mayer bond orders and the Hirshfeld charges, whose free atoms are spherical, spin-restricted Hartree–Fock ones.", "energies": "Single points on those structures in def2-TZVPD, with no counterpoise correction. ωB97M-V is the main method, and each molecule has the spin that is lowest in it. Open shells are unrestricted, and so is a singlet saddle, pair's complex or molecule with a partly filled d shell, where ωB97X-D3(BJ) finds that lower. Those states were tested for stability only in that functional, from which the others start. The d⁰ molecules of Cr, Ru and Os were tested too, unless a doubt says otherwise, but are taken as open shells only where all four functionals prefer that by 8 kJ/mol or more, since exact exchange favours it. Other singlet molecules are restricted and untested. r²SCAN has no exact exchange, and usually puts barriers too low. Spin–orbit coupling is left out, but for the levels of free O, OH and halogen atoms, which are from separate first-order PBE0 runs in our DFT code.", "CCSD(T)": "On restricted Hartree–Fock orbitals with a frozen core, in def2-TZVPP, plus MP2's change on going to def2-QZVPP. It isn't extrapolated to a complete basis. Transition metals' outer s and p shells, and the d shells of Ga to Br and In to I, are correlated in these valence bases with no counterpoise correction, which overbinds their saddles and complexes (by up to 26 kJ/mol, or 39%, in a few tests in MP2).", "thermal_terms": "Ideal gases at 1 bar, of rigid rotors with unscaled harmonic vibrations, each in one conformer. The entropy of modes under about 100 cm⁻¹ is damped by Grimme's formula. All the methods share these terms.", "rates": "Transition-state theory from the free reactants over each saddle, with Eckart's tunnelling. That is in series with their meeting, as hard spheres 5 Å across, and with the products' parting, by detailed balance with such a meeting (or for a single product, with its falling apart at kT/h). They're forward rates, in the limit of high pressure, with any complex in a steady state. An error of 10 kJ/mol changes one eightfold at 300 °C. The shared entropies' error can be tenfold too, and isn't in the spread."}, "known_errors": ["Against measurements on small molecules, ωB97M-V missed three of our five marks. Its reaction enthalpies are off by 7 kJ/mol on average (8%) in 27 cases with no transition metal, which passed, and by 20 (24%) in 14 with one, which missed. Its 16 rates of abstraction are off threefold on average, which passed. Its 12 other rates are off twentyfold, and their changes between like cases by 106%, which missed. The worst are its only two of transition metals: Ti(NMe2)4 with NH3 is ten million times too slow, for no known reason, and Fe(CO)4 with H2, which changes spin, 20,000 times too fast. Its 20 activation energies are off by 7 kJ/mol (42%), which missed. In that order CCSD(T), which lacks that Ti case, is off by 6%, 16%, elevenfold, eightfold and 21%. Four more cases have no calculated rate. Nearly all the rates are of silanes and germanes, and none is of Mo, W, Ru, Rh or Ir, nor of an exchange between centres, a silylation, an addition to an oxo or a transfer of O.", "In 47 random cases with a rate, most of them small, a separate search from other random starts gave one over ten times higher in 1 (2%), by 300,000 times, and over ten times lower in 2.", "DFT refines only the potential's lowest saddle for a stage, unless that fails. "], "molecules": {"TaI5": {"spin": "singlet", "reacting_bonds": ["Ta–I 2.61 Å, order 1.26"], "charges_e": ["Ta +0.34"], "dipole_D": 0.01, "symmetry_number": 6}, "H": {"spin": "doublet", "dipole_D": 0.0, "symmetry_number": 1}, "TaI4": {"spin": "doublet", "charges_e": ["Ta +0.28"], "dipole_D": 0.01, "symmetry_number": 12}, "HI": {"spin": "singlet", "reacting_bonds": ["H–I 1.61 Å, order 0.99"], "dipole_D": 0.51, "symmetry_number": 1}}, "reaction_enthalpy_at_298_K_kJ_mol": {"ωB97M-V": -139.6, "PW6B95-D3(BJ)": -108.0, "PBE0-D3(BJ)": -108.7, "r²SCAN-D4": -113.1, "CCSD(T)": -112.3, "range": "31.6 kJ/mol, 27% of their mean size", "signs": "agree"}, "of_which_zero_point_kJ_mol": 12.2, "reaction_entropy_at_298_K_J_mol_K": 50.5, "ωB97M-V_reaction_free_energy_at_1_bar_kJ_mol": {"100 °C": -158.6, "200 °C": -163.6, "300 °C": -168.3, "400 °C": -172.7}, "paths": [{"whole_spin": "doublet", "tries": 264, "path": "The lowest found. A lower one may exist.", "stages": [{"saddle_between": "the reactants' complex and the products' complex, by descents in DFT", "imaginary_mode_cm-1": "328i", "enthalpy_over_the_free_reactants_at_298_K_kJ_mol": {"ωB97M-V": 2.9, "PW6B95-D3(BJ)": -7.6, "PBE0-D3(BJ)": -8.8, "r²SCAN-D4": -18.3, "range": "21.2 kJ/mol, 226% of their mean size", "signs": "differ"}, "of_which_zero_point_kJ_mol": 2.1, "entropy_at_298_K_J_mol_K": -74.2, "parting": ["Ta–I 2.65 Å, order 1.18"], "forming": ["H–I 2.59 Å, order 0.09"], "charge_on_the_first_reactants_atoms_e": 0.0, "spin_on_them": 0.23, "structure_Å": "Ta 0.00 0.00 0.00; I 2.25 0.85 0.98; I -0.19 -0.43 -2.57; I -2.01 -0.46 1.60; I -0.85 2.49 -0.35; I 0.81 -2.50 0.34; H 3.11 -1.84 1.33"}], "lowest_complexes_found": [{"what": "the products' complex", "enthalpy_over_the_free_reactants_at_298_K_kJ_mol": {"ωB97M-V": -143.5, "PW6B95-D3(BJ)": -118.3, "PBE0-D3(BJ)": -117.6, "r²SCAN-D4": -108.0, "range": "35.5 kJ/mol, 29% of their mean size", "signs": "agree"}, "entropy_at_298_K_J_mol_K": -77.6, "parting": ["Ta–I 2.92 Å, order 0.45"], "forming": ["H–I 1.62 Å, order 0.95"], "charge_on_the_first_reactants_atoms_e": -0.08, "spin_on_them": 1.0}]}], "rates": {"°C": [100, 200, 300, 400], "log10_rate_constant_cm3_per_molecule_and_s": {"ωB97M-V": [-10.7, -10.4, -10.3, -10.1], "PW6B95-D3(BJ)": [-9.3, -9.4, -9.4, -9.4], "PBE0-D3(BJ)": [-9.2, -9.3, -9.3, -9.3], "r²SCAN-D4": [-8.7, -8.7, -8.8, -8.8], "range": [2.0, 1.7, 1.5, 1.3]}, "ωB97M-V_log10_chance_per_collision": [-2.0, -1.8, -1.7, -1.6], "ωB97M-V_limited_at_300_°C_by": "a saddle", "ωB97M-V_tunnelling_factor_at_the_highest_saddle": [1.1, 1.0, 1.0, 1.0]}, "doubts": ["An open 5d shell has strong spin–orbit coupling, which is left out, and can move these energies by tens of kJ/mol."], "run_times": ["search over shapes, conformers and spins, with the learned potential OrbMol-v2, 3 runs (2 to 6 atoms): 7 to 20 s each on 4 vCPUs (AMD EPYC, Intel Xeon).", "ωB97X-D3(BJ) relaxations and vibrations, and single points in four functionals, in PySCF (6 atoms): 1,069 s on 8 vCPUs (AMD EPYC).", "ωB97X-D3(BJ) relaxations and vibrations, and single points in four functionals, in PySCF, 2 runs (1 to 2 atoms): 3 to 11 s each on 4 vCPUs (AMD EPYC).", "ωB97X-D3(BJ) relaxations and vibrations, and single points in four functionals, in PySCF (5 atoms): 1,364 s on 16 vCPUs (AMD EPYC).", "search for a reaction's path, with the learned potential OrbMol-v2, 2 runs (7 atoms): 157 to 172 s each on 16 vCPUs (AMD EPYC).", "ωB97X-D3(BJ) saddle search and vibrations, and single points in four functionals, in PySCF (7 atoms): 7,410 s on 8 vCPUs (Intel Xeon).", "ωB97X-D3(BJ) relaxation of a complex, its vibrations, and single points in four functionals, in PySCF (7 atoms): 4,422 s on 8 vCPUs (AMD EPYC).", "CCSD(T) in a triple-zeta basis, and MP2 in that and a quadruple-zeta one, in PySCF, 2 runs (5 to 6 atoms): 3,998 to 8,432 s each on 32 vCPUs (AMD EPYC).", "CCSD(T) in a triple-zeta basis, and MP2 in that and a quadruple-zeta one, in PySCF, 2 runs (1 to 2 atoms): 2 to 5 s each on 4 vCPUs (AMD EPYC)."]}